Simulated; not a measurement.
{"formula": "RaCe2EuO6", "space_group": "Pmc2_1", "property": "Bader charges", "method": {"name": "r²SCAN, with Bader's analysis of the density", "program": "our DFT code", "known_error": "In our tests on over 100 crystals, our DFT code's and VASP's mean charges of an element differed by 0.01 e in the median, and by about 0.3 e at most, in perchlorates, where our DFT code's match a calculation with all the electrons."}, "notes": ["Sites are numbered by element in the order of the structure's list, and are given only where an element's atoms differ by 0.05 e or more.", "A Bader charge is not an oxidation state: in a salt it's usually smaller, and in an alloy it also counts how the atoms share the space.", "Our own script averages the atoms' charges, and gives any maximum of the density on a bond between two like atoms of a non-metal or metalloid to those atoms.", "Electrons between the atoms, as in an electride, count as an atom's unless the density has a maximum there.", "The values leave out spin–orbit coupling.", "The remaining notes are on the crystal's structure and ground state.", "Rough estimates, from structures that learned potentials relaxed, put some other structures of this formula higher, and DFT didn't calculate them.", "Nearly all the compounds of Ra from which the hull is built are copies of like elements' compounds, so a missing competing phase is likelier than usual.", "r²SCAN leaves the 4f electron of trivalent Ce at the Fermi level, which can make an insulator a metal. A partly filled 4f shell has several states in r²SCAN, and a calculation can end in one that is up to 0.1 eV per atom above the lowest. r²SCAN can make the volume of a compound of divalent Eu 5% too small.", "The ground state's two gaps alone don't show whether spin–orbit coupling has inverted the bands.", "r²SCAN can choose the wrong magnetic order in a metal."], "caution": "The crystal's structure or ground state is in some doubt; see the notes after the results.", "values": {"mean_charges_e": {"Ra": 1.58, "Ce": 2.28, "Eu": 1.79, "O": -1.32}, "charges_of_unlike_sites_e": {"O1": -1.37, "O2": -1.3, "O3": -1.31, "O4": -1.33}, "mean_basin_volumes_Å3": {"Ra": 27.3, "Ce": 15.9, "Eu": 17.6, "O": 15.0}}, "structure": {"cell": {"a": 8.827, "b": 6.076, "c": 6.215}, "sites": [["Ra", "2a", 0, 0.2437, 0], ["Ce", "4c", 0.2624, 0.2459, 0.4697], ["Eu", "2b", 0.5, 0.2593, 0.9164], ["O", "2a", 0, 0.3043, 0.4618], ["O", "2b", 0.5, 0.1277, 0.5251], ["O", "4c", 0.2298, 0.0642, 0.7855], ["O", "4c", 0.323, 0.4551, 0.1754]], "relaxed_in": "r²SCAN", "starting_structure": "a guess, made by putting other elements into another crystal's structure, with its cell estimated from like compounds, by learned potentials and a fit to DFT's volumes"}, "ground_state": {"method": "r²SCAN", "program": "our DFT code", "energy_above_hull_meV_per_atom": 47, "magnetic_order": "ferromagnetic", "kind_of_order_is_decided_in_this_method": false}, "notes_on_the_results": {"notes": ["The remaining notes are on the crystal's structure and ground state.", "The magnetic order is undecided, since the lowest states are too close to rank with confidence.", "r²SCAN puts europium's filled 4f states too high, which often closes a gap, and then makes its magnetic order unreliable. In that functional the crystal's electrons nearly fill whole bands, so the real one may well be a semiconductor."]}, "run_times": {"this_property": ["Our DFT code, r²SCAN single point with Bader charges (20 atoms, 256 k-points, spin-polarised): 13 min on 16 vCPUs (AMD EPYC)."]}}